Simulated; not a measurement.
{"property": "energy of slip along a plane", "host": "BAs", "host_structure": "zinc-blende", "slip": "slip by 1/2[1 -1 0] on (1 1 1), in the shuffle set", "condition": "10×10²⁰ free holes per cm³", "series": ["The slip by 1/2[1 -1 0] on (1 1 1), in the shuffle set in zinc-blende BAs, by free carriers"], "definition": "It's the generalised stacking-fault energy: the excess over the perfect crystal, for each unit of area, as the crystal above a plane slips on that below. Its highest value is the unstable fault energy, and isn't a dislocation's Peierls barrier. On the straight path the atoms and the cell relax only along the normal. Its second half mirrors its first. On the free path they also relax sideways, at right angles to the vector. No atom relaxes along the vector, and the plane keeps its smallest cell, so a lower route may exist. The carriers have a uniform background of opposite charge in place of dopants, in the neutral crystal's lattice. The smearing weakens their binding, and a deep level can draw only on the carriers of this short cell.", "method": "r²SCAN, with plane waves and PAW, in a leaning periodic cell of 16 atoms with no vacuum, and one slip plane in its 22 Å. The learned potential PET-MAD mapped 143 shifts, up to 1.2 Å to either side of the straight path, in the unstrained neutral crystal. Its lowest route gave the free path's starts. The plane waves faded out smoothly about a cutoff of 390 eV, with Gaussian smearing of 0.1 eV, and energies are taken to zero width. It was relaxed on 11×11×1 k-points, and its energy is on 24×24×2. The DFT code's search for lower electronic states ran on each final structure, and included magnetic ones. HSE06, PBEsol and LDA repeated the highest points as single points on r²SCAN's structures, at 300, 300 and 300 eV. The structures were scaled by 0.997 for PBEsol and 0.989 for LDA, which brings the pure host to that functional's own volume. HSE06 took the coarser mesh, and its energies add r²SCAN's change from that to the finer one. There is no spin–orbit coupling, and no vibration or temperature. Neighbours are listed out to 2.53 Å, or to 1.22 times the nearest one's distance if that is more.", "known_errors": "The energy of slip hasn't been checked against measurements. Cells half as long again moved six curves' tops by 0.3% on average. A search on a wider grid, with about four times the points, found no lower unbroken path for any of 20 curves drawn at random. The effect of strain or of carriers hasn't been checked against measurements.", "geometry_r2SCAN": {"vector_in_the_printed_cells_ang": [1.692, -2.93, 0.0], "its_length_ang": 3.383, "gap_between_the_atomic_planes_ang": 2.072}, "straight_path": {"highest_energy_mJ_per_m2": {"r2SCAN": 3072, "HSE06": 3253, "PBEsol": 2888, "LDA": 2983}, "agreement": "The methods agree on the sign. They span 365, or 12% of their mean size.", "its_share_of_the_vector": 0.5, "steepest_slope_r2SCAN_GPa": 31.67, "curve_r2SCAN": {"share_of_the_vector": [0.083, 0.167, 0.25, 0.333, 0.417, 0.5], "energy_mJ_per_m2": [151, 590, 1305, 2181, 2862, 3072], "restoring_stress_GPa": [10.35, 20.69, 29.46, 30.82, 15.65, 0.0], "expansion_along_the_normal_ang": [0.01, 0.02, 0.04, 0.11, 0.25, 0.32], "largest_moment_muB": [0.0, 0.0, 0.0, 0.0, 0.07, 0.11], "shortest_distance_across_the_plane_ang": ["B–As 2.08", "B–As 2.13", "B–As 2.22", "B–As 2.42", "B–As 2.75", "B–As 3.00"]}, "at_the_highest_point_r2SCAN": {"on_the_coarser_mesh_mJ_per_m2": 3131, "nearest_inequivalent_atoms": [{"element": "B", "height_ang": -3.93, "neighbours_ang": "3 As at 2.066, 1 As at 2.117", "bader_charge_e": 0.18, "moment_muB": 0.01}, {"element": "As", "height_ang": -1.81, "neighbours_ang": "3 B at 2.036, 1 B at 2.117", "bader_charge_e": -0.11, "moment_muB": 0.02}, {"element": "B", "height_ang": -1.24, "neighbours_ang": "3 As at 2.036", "bader_charge_e": 0.18, "moment_muB": 0.11}, {"element": "As", "height_ang": 1.24, "neighbours_ang": "3 B at 2.070", "bader_charge_e": -0.2, "moment_muB": -0.05}, {"element": "B", "height_ang": 1.92, "neighbours_ang": "3 As at 2.070, 1 As at 2.086", "bader_charge_e": 0.2, "moment_muB": -0.0}, {"element": "As", "height_ang": 4.01, "neighbours_ang": "3 B at 2.070, 1 B at 2.086", "bader_charge_e": -0.16, "moment_muB": -0.01}], "cell_ang": [[3.383, 0.0, 0.0], [1.692, 2.93, 0.0], [0.846, 0.488, 22.414]], "atoms_ang": ["As 5.075 2.930 0.882", "B 1.692 0.977 1.574", "As 1.692 0.977 3.644", "B 3.383 1.953 4.331", "As 3.383 1.953 6.408", "B 5.075 2.930 7.082", "As 5.075 2.930 9.199", "B 1.692 0.977 9.772", "As 4.229 2.442 12.246", "B 0.846 0.488 12.931", "As 0.846 0.488 15.018", "B 2.537 1.465 15.703", "As 2.537 1.465 17.774", "B 4.229 2.442 18.466", "As 4.229 2.442 20.534", "B 0.846 0.488 21.228"]}}, "free_path": {"highest_energy_mJ_per_m2": {"r2SCAN": 2912, "HSE06": 3083, "PBEsol": 2695, "LDA": 2781}, "agreement": "The methods agree on the sign. They span 388, or 14% of their mean size.", "its_share_of_the_vector": 0.5, "curve_r2SCAN": {"share_of_the_vector": [0.083, 0.167, 0.25, 0.333, 0.417, 0.5, 0.583, 0.667, 0.75, 0.833, 0.917], "energy_mJ_per_m2": [151, 586, 1288, 2140, 2754, 2912, 2754, 2140, 1288, 586, 151], "restoring_stress_GPa": [10.32, 20.42, 28.78, 29.44, 12.9, 0.0, -12.9, -29.44, -28.78, -20.42, -10.32], "expansion_along_the_normal_ang": [0.02, 0.02, 0.03, 0.09, 0.21, 0.25, 0.21, 0.09, 0.03, 0.02, 0.02], "move_to_the_side_ang": [-0.01, -0.04, -0.1, -0.2, -0.42, -0.54, -0.42, -0.2, -0.1, -0.04, -0.01], "largest_moment_muB": [0.0, 0.0, 0.0, 0.0, 0.06, 0.08, 0.06, 0.0, 0.0, 0.0, 0.0], "shortest_distance_across_the_plane_ang": ["B–As 2.08", "B–As 2.13", "B–As 2.22", "B–As 2.41", "B–As 2.73", "B–As 2.97", "B–As 2.73", "B–As 2.41", "B–As 2.22", "B–As 2.13", "B–As 2.08"]}, "at_the_highest_point_r2SCAN": {"on_the_coarser_mesh_mJ_per_m2": 2967, "nearest_inequivalent_atoms": [{"element": "B", "height_ang": -3.89, "neighbours_ang": "3 As at 2.067, 1 As at 2.109", "bader_charge_e": 0.19, "moment_muB": 0.01}, {"element": "As", "height_ang": -1.78, "neighbours_ang": "1 B at 2.022, 2 B at 2.046, 1 B at 2.109", "bader_charge_e": -0.12, "moment_muB": 0.02}, {"element": "B", "height_ang": -1.2, "neighbours_ang": "1 As at 2.022, 2 As at 2.046", "bader_charge_e": 0.17, "moment_muB": 0.08}, {"element": "As", "height_ang": 1.2, "neighbours_ang": "1 B at 2.060, 2 B at 2.082", "bader_charge_e": -0.19, "moment_muB": -0.04}, {"element": "B", "height_ang": 1.9, "neighbours_ang": "1 As at 2.060, 3 As at 2.081", "bader_charge_e": 0.2, "moment_muB": -0.0}, {"element": "As", "height_ang": 3.98, "neighbours_ang": "3 B at 2.071, 1 B at 2.078", "bader_charge_e": -0.16, "moment_muB": -0.01}], "cell_ang": [[3.383, 0.0, 0.0], [1.692, 2.93, 0.0], [0.374, 0.216, 22.351]], "atoms_ang": ["As 5.216 3.012 0.913", "B 1.833 1.058 1.606", "As 1.832 1.058 3.676", "B 3.524 2.034 4.363", "As 3.526 2.036 6.439", "B 5.218 3.013 7.116", "As 5.157 2.977 9.224", "B 1.759 1.016 9.806", "As 3.920 2.263 12.204", "B 0.523 0.302 12.903", "As 0.517 0.298 14.981", "B 2.207 1.274 15.671", "As 2.208 1.275 17.740", "B 3.899 2.251 18.434", "As 3.898 2.250 20.502", "B 0.515 0.297 21.197"]}}, "perfect_crystal_r2SCAN": {"space_group": "F-43m (216)", "unstrained_cell_to_which_the_indices_refer": {"a_ang": 4.785, "b_ang": 4.785, "c_ang": 4.785, "alpha": 90.0, "beta": 90.0, "gamma": 90.0}, "bulk_modulus_at_fixed_shape_and_sites_GPa": 141, "unstrained_gap_eV": 1.38, "atoms": [{"element": "As", "neighbours_ang": "4 B at 2.072", "bader_charge_e": -0.19}, {"element": "B", "neighbours_ang": "4 As at 2.072", "bader_charge_e": 0.22}]}, "run_times": ["r²SCAN relaxation of the perfect crystal, in the DFT code (2 atoms): 7 s on 8 vCPUs (AMD EPYC).", "a search of paths of slip on the learned potential PET-MAD (10 atoms): 35 s on 16 vCPUs (AMD EPYC).", "r²SCAN single points of the perfect crystal, in the DFT code (16 atoms): 107 s on 8 vCPUs (AMD EPYC 9755).", "r²SCAN relaxations and single points along a slip, in the DFT code, 3 runs (16 atoms): 287 to 7,718 s each on 16 vCPUs (Intel Xeon, Intel Xeon 6975P-C).", "HSE06 single points on r²SCAN's structures, in the DFT code (16 atoms): 145 s on 16 vCPUs (AMD EPYC).", "PBEsol search for the perfect crystal's volume, in the DFT code (2 atoms): 7 s on 8 vCPUs (AMD EPYC).", "PBEsol single points on r²SCAN's structures, in the DFT code (16 atoms): 238 s on 16 vCPUs (Intel Xeon).", "LDA search for the perfect crystal's volume, in the DFT code (2 atoms): 5 s on 8 vCPUs (Intel Xeon).", "LDA single points on r²SCAN's structures, in the DFT code (16 atoms): 83 s on 16 vCPUs (AMD EPYC)."]}